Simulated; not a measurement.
{"formula": "Ni7Al12", "space_group": "P-1", "property": "orbital make-up of the electronic states", "method": {"name": "r²SCAN, with Löwdin's projections of the states", "program": "our DFT code", "known_error": "In our tests on 61 crystals, our DFT code and VASP agreed within 0.05 eV on a centre and 1 point on a share nine times in ten, but another choice of orbitals often changes a share by 10 to 60% of itself, and typically moves a centre by 0.1 eV, or by 0.3 for an early metal's d and 0.7 for a metal's p."}, "notes": ["Our DFT code projects the states on free atoms' orbitals, made orthogonal by Löwdin's method, and our own script averages over energy, so counts and shares are approximate.", "A shell's centre is the mean energy of the middle 80% of its filled states, over all its element's atoms, and its marks are the means around their 10% and 90% points. Its count includes its share of the bonds, so a formally empty shell has one too.", "Energies are from the Fermi level, and states are counted down to −12 eV, or −17 for Al 3p. A shell may have gaps between its marks, so its centre is a mean and needn't be a level. Weight in a distant band can pull a mark far out, and the centre too.", "Densities of states are of both spins, and are converged to about 5%, except beside narrow peaks and in dips. Those at the Fermi level are averaged over about 0.1 eV, so beside a steep edge they take in its tail.", "The rest of the states lies in shells that aren't named, such as most elements' outer s, or in no orbital, as between the atoms. Most metals' empty p shells aren't projected on, so their neighbours' counts and shares take in part of that weight."], "structure": {"cell": {"a": 4.733, "b": 6.304, "c": 8.616, "alpha": 88.57, "beta": 75.93, "gamma": 83.51}, "sites": [["Ni", "1a", 0, 0, 0], ["Ni", "2i", 0.1076, 0.3603, 0.1136], ["Ni", "2i", 0.2208, 0.5222, 0.5937], ["Ni", "2i", 0.4324, 0.8521, 0.4125], ["Al", "2i", 0.1085, 0.1869, 0.4982], ["Al", "2i", 0.1935, 0.2887, 0.8243], ["Al", "2i", 0.2578, 0.8633, 0.705], ["Al", "2i", 0.3077, 0.5277, 0.3065], ["Al", "2i", 0.3191, 1.0026, 0.1755], ["Al", "2i", 0.345, 0.6712, 0.975]], "relaxed_in": "r²SCAN", "starting_structure": "a guess, made by putting other elements into another crystal's structure, and relaxing or resizing it with learned potentials"}, "values": {"filled_shells": {"Ni 3d": {"electrons_per_atom": 8.9, "centre_eV": -2.68, "lower_mark_eV": -4.2, "upper_mark_eV": -1.4}, "Al 3p": {"electrons_per_atom": 2.3, "centre_eV": -4.61, "lower_mark_eV": -8.8, "upper_mark_eV": -1.3}}, "states_at_the_fermi_level_per_eV_per_atom": 0.25, "mean_states_per_eV_per_atom_in_ranges_from_the_fermi_level": {"−1.5 to 0 eV": 0.39, "−0.3 to 0 eV": 0.25, "0 to 0.3 eV": 0.26, "0 to 1.5 eV": 0.29}, "shares_at_the_fermi_level_percent": {"Al 3p": 44, "Ni 3d": 38, "the rest": 17}, "states_at_the_fermi_level_per_eV_per_atom_of_its_element": {"Ni 3d": 0.26, "Al 3p": 0.17}}, "ground_state": {"method": "r²SCAN", "program": "our DFT code", "energy_above_hull_meV_per_atom": 54, "magnetic_order": "none"}, "notes_on_the_results": {"notes": ["Within 1.5 eV of the Fermi level the density of states, per eV and atom and averaged over about 0.1 eV, is highest (0.86) at the lower end of that range. Within 1.5 eV of the Fermi level it is lowest (0.23) at +0.40 eV."]}, "run_times": {"this_property": ["Our DFT code, r²SCAN single point with density of states (19 atoms, 240 k-points, 1,320-point k-mesh for the density of states): 99 s on 16 vCPUs (AMD EPYC)."]}}